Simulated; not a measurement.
{"material": "Im-3m Nb(110) on Pmn2₁ Cu₃AsS₄(010)", "family": "metals on semiconductors and insulators", "design": {"substrate": "Cu3AsS4", "film": "Nb", "fit": 1}, "method": "One abrupt interface between two stoichiometric slabs in vacuum, at 0 K, with the film strained to the substrate. Indices are on the axes of each space group's standard setting. Each crystal was relaxed beforehand in r²SCAN+rVV10 in VASP. The learned potential PET-MAD ranked its faces and endings, and with D3 chose the arrangement, and but for magnetic metals and some other magnets set the film's thinning and inner displacements and each slab's far face, which DFT holds as they are. r²SCAN+rVV10 in our DFT code (PAW, 480 eV, dipole correction) relaxed up to 6 Å on each side of the interface, and the same atoms of each slab alone, for up to three pairs of endings. The values are those of the pair with the highest work of separation less the cost of its two cuts, which is the potential's less what the bare slabs gain in DFT. Band edges are those of the unstrained bulk crystals in HSE06, plus any spin–orbit shift from r²SCAN in VASP, lined up by the atoms' potentials in each slab's middle, and followed to the interface along any field there.", "check_against_measurements": {"summary": "The barriers were compared with published measurements on 249 pairs, whatever face was measured and with a pair's two barriers related by its measured gap, and were 0.45 eV off for electrons and 0.53 for holes (root mean square), with the largest misses on wide gaps. Their differences between two substrates under one metal beat predicting none, though for electrons only narrowly without the gaps of over 5 eV, but those between two metals on one substrate didn't: they were 0.44 eV off against 0.38, though 70% of those measured at 0.2 eV or more had the right sign. The works were compared with those of 62 pairs, mostly from liquid drops on ceramics or glass and then raised by 28% (the median by which the solid metals' calculated surface energies exceed their liquids' measured surface tensions), and were 0.76 J/m² too high on average, most of all on nitrides, SiC and diamond, and their differences were worse than predicting none (1.04 against 0.54 J/m²). The dipole is unchecked. Where two metals' barriers were calculated to differ by 0.65 eV or more, the measured difference was typically a third of that, so a ranking of metals is the calculation's, and may not hold in real contacts. The 25 electron barriers that were calculated at 0.6 eV or less, with 1.5 eV or more for holes, were 0.5 eV too low on average. About a fifth of the library was added after this comparison: most of its magnets, ordered alloys and semimetals, every crystal of over 24 atoms, and those with Pr, Nd or a noble gas. Eleven electron barriers with those metals, seven of them Cr's, were then 0.77 eV off, or 0.43 without Cr on BN, which was 2.2 eV too low. Three more were stopped unfinished.", "properties": {"electron barrier": {"bar": "missed, with an error in a change of substrate of 0.63 eV, against a bar of 0.40 and 1.31 for predicting no change", "least_change_taken_as_resolved": "0.65 eV"}, "hole barrier": {"bar": "missed, with an error in a change of substrate of 0.80 eV, against a bar of 0.40 and 1.71 for predicting no change", "least_change_taken_as_resolved": "0.8 eV"}}, "failed": {"a barrier's change between two metals on one substrate": "an error of 0.44 eV, against a bar of 0.40 and 0.38 for predicting no change", "work of separation": "an error in a change of 1.04 J/m², against a bar of 0.45 and 0.54 for predicting no change"}}, "known_limit": "Against measurements of liquid metals on crystals with a gap, this method's works of separation did worse than predicting no change. They are those of ideal, clean faces, and can be many times the measured ones, above all on diamond, SiC and nitrides.", "warnings": ["Nothing tests how far the two crystals would react in time, or whether this interface could be grown. Other faces, endings or oxygen contents can give very different values."], "caution": "Some of these results are doubtful; see the notes after them.", "substrate": {"formula": "Cu3AsS4", "space_group": "Pmn2_1", "lattice_lengths_A": [7.335, 6.383, 6.107], "face": "(010)", "cells_in_the_ending": 1, "outer_planes_before_relaxing": "Cu₂S₂, CuAsS₂ at 1.1 Å", "on_the_relaxed_bare_face": "each element's outermost atom lies at a depth of 0.0 Å for S, 0.7 Å for Cu and 1.1 Å for As", "hse06_gap_eV": 0.97, "r2scan_rvv10_gap_without_spin_orbit_coupling_eV": 0.2, "spin_orbit_coupling_included": true, "bare_ionisation_energy_eV": 5.6, "bare_electron_affinity_eV": 4.63}, "film": {"formula": "Nb", "space_group": "Im-3m", "lattice_lengths_A": [3.294, 3.294, 3.294], "face": "(110)", "cells_in_the_ending": 1, "outer_planes_before_relaxing": "Nb, Nb at 2.3 Å", "note": "The lattice lengths are the unstrained crystal's, and the bare levels the strained film's.", "bare_work_function_eV": 4.56}, "fit": "11 cells of Nb(110) on 2 of Cu₃AsS₄(010), with [3-3-1] along [100], in 89.6 Å² and 183 atoms; the film is strained by +4.9% and +1.2% in the plane and −4.4% along its normal", "values": {"electron_barrier_eV": 0.46, "hole_barrier_eV": 0.51, "work_of_separation_J_per_m2": 3.68, "shortest_distance_across_A": 2.42, "interface_dipole_eV": -0.53}, "standard_errors": {"electron_barrier_eV": 0.2, "hole_barrier_eV": 0.2, "interface_dipole_eV": 0.2}, "definitions": {"electron_barrier_eV": "The substrate's conduction edge less the Fermi level.", "hole_barrier_eV": "The Fermi level less the substrate's valence edge.", "work_of_separation_J_per_m2": "The energy to part the interface into two relaxed slabs, with the film still strained.", "shortest_distance_across_A": "The shortest distance between an atom of the substrate and one of the film.", "interface_dipole_eV": "How far joining raises the film's levels against the substrate's, from where a common vacuum level puts them.", "standard_errors": "Rough allowances for tied endings, a field in a slab, charge in r²SCAN's bands or a semimetal's gap on the k-mesh. They aren't statistical, and leave out the method's own error."}, "search": ["the learned potential PET-MAD, with D3's dispersion, relaxed 32 placings, and has a work of separation of 3.74 J/m² for this one", "Cu₃AsS₄ ends, before relaxing and in one cell of its face, in Cu₂S₂, CuAsS₂ at 1.1 Å"], "other_endings": [], "bonding": "shortest distance across 2.42 Å (Nb–S, the film's atom first); contacts within 1.17 times their covalent radii and 0.7 Å of both atoms' shortest: Nb–S 22.3 per nm² at 2.42–2.84 Å, Nb–Cu 12.3 per nm² at 2.62–3.15 Å", "structure": {"cell_A": [[0.0, 7.335, 0.0], [-12.215, 0.0, 0.0], [0.0, 0.0, 48.0]], "symbols": "S S Cu Cu S As Cu S S Cu As S Cu Cu S S S S Cu Cu S As Cu S S Cu As S Cu Cu S S S S Cu Cu S As Cu S S Cu As S Cu Cu S S S S Cu Cu S As Cu S S Cu As S Cu Cu S S S S Cu Cu S As Cu S S Cu As S Cu Cu S S S S Cu Cu S As Cu S S Cu As S Cu Cu S S S S Cu Cu S As Cu S S Cu As S Cu Cu S S S S Cu Cu S As Cu S S Cu As S Cu Cu S S Nb Nb Nb Nb Nb Nb Nb Nb Nb Nb Nb Nb Nb Nb Nb Nb Nb Nb Nb Nb Nb Nb Nb Nb Nb Nb Nb Nb Nb Nb Nb Nb Nb Nb Nb Nb Nb Nb Nb Nb Nb Nb Nb Nb Nb Nb Nb Nb Nb Nb Nb Nb Nb Nb Nb", "substrate_atoms": 128, "positions_from_the_learned_potential_A": [[-5.44, 1.86, 6.58], [-5.44, 5.47, 6.58], [-3.38, 1.77, 7.29], [-3.38, 5.55, 7.29], [-2.28, 3.66, 7.55], [-6.14, 3.66, 7.66], [-12.14, 7.33, 7.79], [-2.23, 7.33, 7.89], [-5.35, 3.67, 9.78], [-3.08, 3.67, 9.73], [-3.07, 7.33, 9.97], [-5.31, 7.33, 9.96], [-0.04, 1.87, 10.9], [-0.05, 5.47, 10.9], [-2.3, 1.86, 10.96], [-2.3, 5.47, 10.96], [-5.35, 1.84, 13.03], [-5.35, 5.5, 13.03], [-3.1, 1.82, 13.09], [-3.1, 5.51, 13.09], [-2.24, 3.67, 14.07], [-6.11, 3.67, 14.1], [-0.01, 0.0, 14.17], [-2.27, 0.0, 14.18], [-5.33, 3.67, 16.19], [-3.06, 3.67, 16.19], [-3.05, 0.0, 16.27], [-5.29, 0.0, 16.3], [-0.04, 1.85, 17.28], [-0.04, 5.49, 17.28], [-2.3, 1.83, 17.34], [-2.3, 5.51, 17.34], [-5.35, 1.84, 19.41], [-5.35, 5.5, 19.41], [-3.1, 1.82, 19.47], [-3.1, 5.51, 19.47], [-2.24, 3.67, 20.45], [-6.11, 3.67, 20.48], [-0.01, 0.0, 20.56], [-2.27, 0.0, 20.56], [-5.33, 3.67, 22.57], [-3.06, 3.67, 22.58], [-3.05, 0.0, 22.65], [-5.29, 0.0, 22.68], [-0.04, 1.85, 23.66], [-0.04, 5.49, 23.66], [-2.3, 1.83, 23.72], [-2.3, 5.51, 23.72], [-5.4, 1.97, 25.85], [-5.35, 5.44, 25.75], [-3.16, 1.86, 25.83], [-3.08, 5.38, 25.87], [-2.17, 3.57, 26.93], [-5.99, 3.78, 27.14], [-0.01, 7.31, 26.63], [-2.24, 7.32, 26.72], [-4.39, 3.1, 30.64], [-2.75, 4.05, 29.04], [-2.82, 6.51, 28.69], [-5.01, 7.03, 28.71], [-10.82, 0.96, 30.62], [-12.03, 5.99, 30.52], [-2.1, 0.5, 30.98], [-1.09, 4.01, 30.67], [-11.55, 1.86, 6.58], [-11.54, 5.47, 6.58], [-9.49, 1.77, 7.29], [-9.49, 5.55, 7.29], [-8.39, 3.66, 7.55], [-0.03, 3.66, 7.66], [-6.03, 7.33, 7.79], [-8.33, 7.33, 7.89], [-11.46, 3.67, 9.78], [-9.18, 3.67, 9.73], [-9.17, 7.33, 9.97], [-11.42, 7.33, 9.96], [-6.15, 1.87, 10.9], [-6.15, 5.47, 10.9], [-8.41, 1.86, 10.96], [-8.41, 5.47, 10.96], [-11.46, 1.84, 13.03], [-11.46, 5.5, 13.03], [-9.2, 1.82, 13.09], [-9.2, 5.51, 13.09], [-8.34, 3.67, 14.07], [-12.21, 3.67, 14.1], [-6.11, 0.0, 14.17], [-8.38, 0.0, 14.18], [-11.44, 3.67, 16.19], [-9.17, 3.67, 16.19], [-9.16, 0.0, 16.27], [-11.4, 0.0, 16.3], [-6.15, 1.85, 17.28], [-6.15, 5.49, 17.28], [-8.41, 1.83, 17.34], [-8.41, 5.51, 17.34], [-11.46, 1.84, 19.41], [-11.46, 5.5, 19.41], [-9.2, 1.82, 19.47], [-9.2, 5.51, 19.47], [-8.34, 3.67, 20.45], [-12.21, 3.67, 20.48], [-6.11, 0.0, 20.56], [-8.38, 0.0, 20.56], [-11.44, 3.67, 22.57], [-9.17, 3.67, 22.58], [-9.16, 0.0, 22.65], [-11.4, 0.0, 22.68], [-6.15, 1.85, 23.66], [-6.15, 5.49, 23.66], [-8.41, 1.83, 23.72], [-8.41, 5.51, 23.72], [-11.46, 1.92, 25.78], [-11.45, 5.37, 25.77], [-9.21, 1.91, 25.85], [-9.2, 5.48, 25.84], [-8.29, 3.69, 26.94], [-12.05, 3.64, 27.14], [-6.14, 0.02, 26.74], [-8.4, 0.05, 26.85], [-9.96, 4.46, 30.83], [-9.04, 4.48, 28.83], [-9.1, 6.9, 28.9], [-11.37, 7.23, 28.76], [-5.43, 0.81, 30.53], [-5.22, 4.79, 29.27], [-7.62, 1.86, 30.91], [-6.83, 5.35, 30.84], [-5.97, 2.25, 41.42], [-7.63, 1.92, 39.29], [-5.96, 2.25, 37.03], [-7.64, 1.94, 34.83], [-5.88, 2.33, 32.61], [-8.19, 4.25, 41.42], [-9.85, 3.92, 39.29], [-8.18, 4.25, 37.03], [-9.87, 3.92, 34.79], [-8.16, 4.21, 32.5], [-4.86, 4.92, 41.42], [-6.52, 4.58, 39.29], [-4.85, 4.92, 37.03], [-6.49, 4.61, 34.77], [-4.91, 4.96, 32.42], [-7.08, 6.92, 41.42], [-8.74, 6.59, 39.29], [-7.07, 6.92, 37.03], [-8.72, 6.55, 34.78], [-7.07, 7.06, 32.55], [-9.3, 1.59, 41.42], [-10.96, 1.25, 39.29], [-9.29, 1.58, 37.03], [-10.97, 1.25, 34.84], [-9.3, 1.57, 32.63], [-11.52, 3.59, 41.42], [-0.96, 3.25, 39.29], [-11.51, 3.58, 37.03], [-0.98, 3.26, 34.75], [-11.56, 3.55, 32.43], [-10.41, 6.25, 41.42], [-12.07, 5.92, 39.29], [-10.4, 6.25, 37.03], [-12.07, 5.88, 34.77], [-10.35, 6.26, 32.64], [-0.42, 0.92, 41.42], [-2.07, 0.58, 39.29], [-0.41, 0.92, 37.03], [-2.07, 0.59, 34.79], [-0.34, 0.87, 32.6], [-2.64, 2.92, 41.42], [-4.29, 2.58, 39.29], [-2.63, 2.92, 37.03], [-4.25, 2.62, 34.79], [-2.59, 2.91, 32.38], [-1.53, 5.59, 41.42], [-3.18, 5.25, 39.29], [-1.52, 5.58, 37.03], [-3.2, 5.24, 34.76], [-1.59, 5.64, 32.56], [-3.75, 0.25, 41.42], [-5.41, 7.25, 39.29], [-3.74, 0.25, 37.03], [-5.43, 7.27, 34.82], [-3.8, 0.25, 32.66]], "relaxed_positions_A": [[-5.44, 1.86, 6.58], [-5.44, 5.47, 6.58], [-3.38, 1.77, 7.29], [-3.38, 5.55, 7.29], [-2.28, 3.66, 7.55], [-6.14, 3.66, 7.66], [-12.14, 7.33, 7.79], [-2.23, 7.33, 7.89], [-5.35, 3.67, 9.78], [-3.08, 3.67, 9.73], [-3.07, 7.33, 9.97], [-5.31, 7.33, 9.96], [-0.04, 1.87, 10.9], [-0.05, 5.47, 10.9], [-2.3, 1.86, 10.96], [-2.3, 5.47, 10.96], [-5.35, 1.84, 13.03], [-5.35, 5.5, 13.03], [-3.1, 1.82, 13.09], [-3.1, 5.51, 13.09], [-2.24, 3.67, 14.07], [-6.11, 3.67, 14.1], [-0.01, 0.0, 14.17], [-2.27, 0.0, 14.18], [-5.33, 3.67, 16.19], [-3.06, 3.67, 16.19], [-3.05, 0.0, 16.27], [-5.29, 0.0, 16.3], [-0.04, 1.85, 17.28], [-0.04, 5.49, 17.28], [-2.3, 1.83, 17.34], [-2.3, 5.51, 17.34], [-5.35, 1.84, 19.41], [-5.35, 5.5, 19.41], [-3.1, 1.82, 19.47], [-3.1, 5.51, 19.47], [-2.24, 3.67, 20.45], [-6.11, 3.67, 20.48], [-0.01, 0.0, 20.56], [-2.27, 0.0, 20.56], [-5.33, 3.67, 22.57], [-3.06, 3.67, 22.58], [-3.05, 0.0, 22.65], [-5.29, 0.0, 22.68], [-0.04, 1.85, 23.66], [-0.04, 5.49, 23.66], [-2.3, 1.83, 23.72], [-2.3, 5.51, 23.72], [-5.4, 1.96, 25.84], [-5.36, 5.46, 25.75], [-3.15, 1.9, 25.85], [-3.09, 5.43, 25.86], [-2.16, 3.61, 26.93], [-5.99, 3.77, 27.12], [-0.0, 7.29, 26.65], [-2.24, 7.35, 26.71], [-4.36, 3.11, 30.65], [-2.73, 4.06, 29.05], [-2.8, 6.54, 28.68], [-5.0, 6.98, 28.73], [-10.79, 0.87, 30.59], [-12.01, 5.93, 30.59], [-2.1, 0.54, 31.01], [-1.08, 3.99, 30.7], [-11.55, 1.86, 6.58], [-11.54, 5.47, 6.58], [-9.49, 1.77, 7.29], [-9.49, 5.55, 7.29], [-8.39, 3.66, 7.55], [-0.03, 3.66, 7.66], [-6.03, 7.33, 7.79], [-8.33, 7.33, 7.89], [-11.46, 3.67, 9.78], [-9.18, 3.67, 9.73], [-9.17, 7.33, 9.97], [-11.42, 7.33, 9.96], [-6.15, 1.87, 10.9], [-6.15, 5.47, 10.9], [-8.41, 1.86, 10.96], [-8.41, 5.47, 10.96], [-11.46, 1.84, 13.03], [-11.46, 5.5, 13.03], [-9.2, 1.82, 13.09], [-9.2, 5.51, 13.09], [-8.34, 3.67, 14.07], [-12.21, 3.67, 14.1], [-6.11, 0.0, 14.17], [-8.38, 0.0, 14.18], [-11.44, 3.67, 16.19], [-9.17, 3.67, 16.19], [-9.16, 0.0, 16.27], [-11.4, 0.0, 16.3], [-6.15, 1.85, 17.28], [-6.15, 5.49, 17.28], [-8.41, 1.83, 17.34], [-8.41, 5.51, 17.34], [-11.46, 1.84, 19.41], [-11.46, 5.5, 19.41], [-9.2, 1.82, 19.47], [-9.2, 5.51, 19.47], [-8.34, 3.67, 20.45], [-12.21, 3.67, 20.48], [-6.11, 0.0, 20.56], [-8.38, 0.0, 20.56], [-11.44, 3.67, 22.57], [-9.17, 3.67, 22.58], [-9.16, 0.0, 22.65], [-11.4, 0.0, 22.68], [-6.15, 1.85, 23.66], [-6.15, 5.49, 23.66], [-8.41, 1.83, 23.72], [-8.41, 5.51, 23.72], [-11.46, 1.91, 25.77], [-11.43, 5.37, 25.75], [-9.21, 1.92, 25.87], [-9.18, 5.53, 25.87], [-8.29, 3.69, 26.93], [-12.05, 3.63, 27.12], [-6.13, 0.02, 26.78], [-8.39, 0.09, 26.91], [-9.96, 4.42, 30.85], [-9.03, 4.44, 28.85], [-9.15, 6.87, 28.93], [-11.43, 7.11, 28.75], [-5.47, 0.83, 30.5], [-5.2, 4.77, 29.32], [-7.59, 1.91, 30.93], [-6.81, 5.35, 30.84], [-5.95, 2.21, 41.41], [-7.61, 1.88, 39.28], [-5.94, 2.21, 37.01], [-7.61, 1.9, 34.86], [-5.84, 2.3, 32.64], [-8.17, 4.21, 41.41], [-9.83, 3.88, 39.28], [-8.16, 4.21, 37.01], [-9.84, 3.88, 34.82], [-8.14, 4.19, 32.53], [-4.84, 4.88, 41.41], [-6.5, 4.55, 39.28], [-4.83, 4.88, 37.01], [-6.48, 4.57, 34.8], [-4.9, 4.94, 32.45], [-7.06, 6.88, 41.41], [-8.72, 6.55, 39.28], [-7.05, 6.88, 37.01], [-8.71, 6.56, 34.81], [-7.04, 7.05, 32.56], [-9.28, 1.55, 41.41], [-10.94, 1.21, 39.28], [-9.27, 1.54, 37.01], [-10.94, 1.23, 34.85], [-9.3, 1.54, 32.64], [-11.5, 3.55, 41.41], [-0.94, 3.21, 39.28], [-11.49, 3.54, 37.01], [-0.95, 3.21, 34.79], [-11.53, 3.5, 32.49], [-10.39, 6.21, 41.41], [-12.05, 5.88, 39.28], [-10.38, 6.21, 37.01], [-12.06, 5.88, 34.8], [-10.33, 6.27, 32.63], [-0.4, 0.88, 41.41], [-2.05, 0.54, 39.28], [-0.39, 0.88, 37.01], [-2.06, 0.57, 34.82], [-0.31, 0.86, 32.62], [-2.62, 2.88, 41.41], [-4.28, 2.54, 39.28], [-2.61, 2.88, 37.01], [-4.23, 2.57, 34.81], [-2.55, 2.89, 32.44], [-1.51, 5.55, 41.41], [-3.17, 5.21, 39.28], [-1.5, 5.54, 37.01], [-3.18, 5.23, 34.78], [-1.56, 5.64, 32.58], [-3.73, 0.21, 41.41], [-5.39, 7.21, 39.28], [-3.72, 0.21, 37.01], [-5.41, 7.24, 34.85], [-3.84, 0.2, 32.66]], "largest_force_eV_per_A": 0.064}, "notes_on_the_results": {"warnings": ["The Fermi level has reached r²SCAN's own valence band, whose carriers hold it back, so the barriers are less sure. The edges are read just behind the relaxed atoms.", "The joined cell has rearranged, moving an atom of S in Cu₃AsS₄ by 2.5 Å, and another search could end elsewhere.", "The crystals have begun to react or mix, and the values include that. These atoms have lost at least half of their shortest bonds to their own crystal, and are bonded to the other: 1 Cu of Cu₃AsS₄ (from S to Nb), 3 S of Cu₃AsS₄ (from Cu to Nb) and 1 S of Cu₃AsS₄ (from As to Nb)."]}, "run_times": ["structure search with the learned potential PET-MAD and D3 (183 atoms): 342 s on 16 vCPUs (AMD EPYC).", "r²SCAN+rVV10 potentials and edges of a bulk crystal in our DFT code (16 atoms): 9 s on 16 vCPUs (AMD EPYC).", "HSE06 band edges of a bulk crystal in our DFT code (16 atoms): 26 s on 16 vCPUs (Intel Xeon).", "r²SCAN+rVV10 relaxation of a slab in our DFT code, 3 runs (55 to 183 atoms): 49 to 614 s each on 16 vCPUs (AMD EPYC, Intel Xeon).", "r²SCAN+rVV10 single point of a slab in our DFT code (183 atoms): 439 s on 60 vCPUs (Intel Xeon).", "r²SCAN+rVV10 single point of a slab in our DFT code, 2 runs (55 to 128 atoms): 51 to 337 s each on 16 vCPUs (AMD EPYC)."]}